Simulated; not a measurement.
{"formula": "Sc6Pd5Ge", "space_group": "P2/m", "property": "plasma frequency and Fermi velocity", "method": {"name": "r²SCAN", "program": "The DFT code and BoltzTraP2 26.3.1", "known_error": "In our tests on 28 metals, its plasma frequencies missed the measured ones by 13% in the median and were mostly too high, most of all in the magnets Fe and FeSn, at 1.7 and 2.6 times the measured."}, "notes": ["BoltzTraP2 interpolated the bands from 1958 irreducible k-points. The sums over the Fermi surface are at 300 K, without spin–orbit coupling. The plasma frequency is Drude's, unscreened. All electrons are taken to have one mean free path λ, which isn't calculated. Correlations that make electrons heavier are left out."], "structure": {"cell": {"a": 4.672, "b": 6.585, "c": 7.397, "beta": 108.06}, "sites": [["Sc", "2i", 0, 0.2486, 0], ["Sc", "4o", 0.3323, 0.2488, 0.6658], ["Pd", "1d", 0.5, 0, 0], ["Pd", "2m", 0.1652, 0, 0.3304], ["Pd", "2n", 0.1721, 0.5, 0.3414], ["Ge", "1e", 0.5, 0.5, 0]], "relaxed_in": "r²SCAN", "starting_structure": "a guess, made by putting other elements into a known structure and scaling its cell"}, "values": {"plasma_frequency_eV": 4.0, "rms_fermi_velocity_1e5_m_per_s": 4.39, "resistivity_times_mean_free_path_1e-16_ohm_m2": 14.7, "lowest_plasma_frequency_eV": 3.7, "highest_plasma_frequency_eV": 4.27, "resistivity_times_mean_free_path_along_best_axis_1e-16_ohm_m2": 13.1, "resistivity_times_mean_free_path_along_worst_axis_1e-16_ohm_m2": 16.3}, "ground_state": {"method": "r²SCAN", "program": "dft", "energy_above_hull_meV_per_atom": 28, "magnetic_order": "none"}, "notes_on_the_results": {"notes": ["The plasma frequency is 4.27 eV at 14° from [10−1], 4.02 along b and 3.70 at 13° from [101], with a root mean square of 4.00. On their own k-mesh, these sums have 0.57 states per eV and atom at the Fermi level.", "The resistivity times λ is 13.1 × 10⁻¹⁶ Ω m² at 21° from [10−1], 15.0 along b and 16.3 at 5° from [101], with a harmonic mean of 14.7.", "The remaining notes are on the crystal's structure and ground state.", "The crystal's structure is within 0.1 Å of space group Cmmm."]}, "run_times": {"this_property": ["r²SCAN single point with band energies, 8 runs (12 atoms, 192 k-points): from 11 s (bands at 284 k-points) to 60 s (bands at 979 k-points) on 16 vCPUs, summing to 4.1 min.", "BoltzTraP2, band interpolation and Boltzmann transport, 4 runs (12 atoms): from 3 s (7 bands, 108 irreducible k-points) to 18 s (8 bands, 1,958 irreducible k-points) on 4 vCPUs (AMD EPYC), summing to 31 s.", "Together these used 67 vCPU-minutes."]}}